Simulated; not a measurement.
{"material": "Pm-3m TiRe(110) on P-3m1 SrMg₂N₂(0001)", "family": "metals on semiconductors and insulators", "design": {"substrate": "SrMg2N2", "film": "TiRe", "fit": 1}, "method": "One abrupt interface between two stoichiometric slabs in vacuum, at 0 K, with the film strained to the substrate. Indices are on the axes of each space group's standard setting. Each crystal was relaxed beforehand in r²SCAN+rVV10 in VASP. The learned potential PET-MAD ranked its faces and endings, and with D3 chose the arrangement, and but for magnetic metals and some other magnets set the film's thinning and inner displacements and each slab's far face, which DFT holds as they are. r²SCAN+rVV10 in our DFT code (PAW, 480 eV, dipole correction) relaxed up to 6 Å on each side of the interface, and the same atoms of each slab alone, for up to three pairs of endings. The values are those of the pair with the highest work of separation less the cost of its two cuts, which is the potential's less what the bare slabs gain in DFT. Band edges are those of the unstrained bulk crystals in HSE06, plus any spin–orbit shift from r²SCAN in VASP, lined up by the atoms' potentials in each slab's middle, and followed to the interface along any field there.", "check_against_measurements": {"summary": "The barriers were compared with published measurements on 249 pairs, whatever face was measured and with a pair's two barriers related by its measured gap, and were 0.45 eV off for electrons and 0.53 for holes (root mean square), with the largest misses on wide gaps. Their differences between two substrates under one metal beat predicting none, though for electrons only narrowly without the gaps of over 5 eV, but those between two metals on one substrate didn't: they were 0.44 eV off against 0.38, though 70% of those measured at 0.2 eV or more had the right sign. The works were compared with those of 62 pairs, mostly from liquid drops on ceramics or glass and then raised by 28% (the median by which the solid metals' calculated surface energies exceed their liquids' measured surface tensions), and were 0.76 J/m² too high on average, most of all on nitrides, SiC and diamond, and their differences were worse than predicting none (1.04 against 0.54 J/m²). The dipole is unchecked. Where two metals' barriers were calculated to differ by 0.65 eV or more, the measured difference was typically a third of that, so a ranking of metals is the calculation's, and may not hold in real contacts. The 25 electron barriers that were calculated at 0.6 eV or less, with 1.5 eV or more for holes, were 0.5 eV too low on average. About a fifth of the library was added after this comparison: most of its magnets, ordered alloys and semimetals, every crystal of over 24 atoms, and those with Pr, Nd or a noble gas. Eleven electron barriers with those metals, seven of them Cr's, were then 0.77 eV off, or 0.43 without Cr on BN, which was 2.2 eV too low. Three more were stopped unfinished.", "properties": {"electron barrier": {"bar": "missed, with an error in a change of substrate of 0.63 eV, against a bar of 0.40 and 1.31 for predicting no change", "least_change_taken_as_resolved": "0.65 eV"}, "hole barrier": {"bar": "missed, with an error in a change of substrate of 0.80 eV, against a bar of 0.40 and 1.71 for predicting no change", "least_change_taken_as_resolved": "0.8 eV"}}, "failed": {"a barrier's change between two metals on one substrate": "an error of 0.44 eV, against a bar of 0.40 and 0.38 for predicting no change", "work of separation": "an error in a change of 1.04 J/m², against a bar of 0.45 and 0.54 for predicting no change"}}, "known_limit": "Against measurements of liquid metals on crystals with a gap, this method's works of separation did worse than predicting no change. They are those of ideal, clean faces, and can be many times the measured ones, above all on diamond, SiC and nitrides.", "warnings": ["Nothing tests how far the two crystals would react in time, or whether this interface could be grown. Other faces, endings or oxygen contents can give very different values."], "substrate": {"formula": "SrMg2N2", "space_group": "P-3m1", "lattice_lengths_A": [3.603, 3.603, 6.334], "face": "(0001)", "cells_in_the_ending": 1, "outer_planes_before_relaxing": "Mg, N at 0.6 Å, Sr at 2.3 Å", "on_the_relaxed_bare_face": "each element's outermost atom lies at a depth of 0.0 Å for Mg, 0.6 Å for N and 2.3 Å for Sr", "hse06_gap_eV": 2.95, "r2scan_rvv10_gap_without_spin_orbit_coupling_eV": 2.42, "spin_orbit_coupling_included": true, "bare_ionisation_energy_eV": 3.93, "bare_electron_affinity_eV": 0.99}, "film": {"formula": "TiRe", "space_group": "Pm-3m", "lattice_lengths_A": [3.097, 3.097, 3.097], "face": "(110)", "cells_in_the_ending": 1, "outer_planes_before_relaxing": "TiRe, TiRe at 2.2 Å", "on_the_relaxed_bare_face": "each element's outermost atom lies at a depth of 0.0 Å for Re and 0.0 Å for Ti", "note": "The lattice lengths are the unstrained crystal's, and the bare levels the strained film's.", "bare_work_function_eV": 4.73}, "fit": "4 cells of TiRe(110) on 5 of SrMg₂N₂(0001), with [001] along [1-100], in 56.2 Å² and 123 atoms; the film is strained by +2.8% and +0.8% in the plane and −1.6% along its normal", "values": {"electron_barrier_eV": 0.97, "hole_barrier_eV": 1.98, "work_of_separation_J_per_m2": 1.9, "shortest_distance_across_A": 1.86, "interface_dipole_eV": 2.78}, "standard_errors": {}, "definitions": {"electron_barrier_eV": "The substrate's conduction edge less the Fermi level.", "hole_barrier_eV": "The Fermi level less the substrate's valence edge.", "work_of_separation_J_per_m2": "The energy to part the interface into two relaxed slabs, with the film still strained.", "shortest_distance_across_A": "The shortest distance between an atom of the substrate and one of the film.", "interface_dipole_eV": "How far joining raises the film's levels against the substrate's, from where a common vacuum level puts them."}, "search": ["the learned potential PET-MAD, with D3's dispersion, relaxed 32 placings, and has a work of separation of 2.35 J/m² for this one", "SrMg₂N₂ ends, before relaxing and in one cell of its face, in Mg, N at 0.6 Å, Sr at 2.3 Å", "TiRe ends, before relaxing and in one cell of its face, in TiRe, TiRe at 2.2 Å"], "other_endings": [], "bonding": "shortest distance across 1.86 Å (Re–N, the film's atom first); contacts within 1.17 times their covalent radii and 0.7 Å of both atoms' shortest: Re–N 3.6 per nm² at 1.86–1.87 Å, Ti–Mg 8.9 per nm² at 2.64–3.27 Å, Re–Mg 8.9 per nm² at 2.83–3.34 Å", "structure": {"cell_A": [[0.0, 6.24, 0.0], [-9.007, -3.12, 0.0], [0.0, 0.0, 44.8]], "symbols": "Mg N Sr N Mg Mg N Sr N Mg Mg N Sr N Mg Mg N Sr N Mg Mg N Sr N Mg Mg N Sr N Mg Mg N Sr N Mg Mg N Sr N Mg Mg N Sr N Mg Mg N Sr N Mg Mg N Sr N Mg Mg N Sr N Mg Mg N Sr N Mg Mg N Sr N Mg Mg N Sr N Mg Ti Re Ti Re Ti Re Ti Re Ti Re Ti Re Ti Re Ti Re Ti Re Ti Re Ti Re Ti Re Ti Re Ti Re Ti Re Ti Re Ti Re Ti Re Ti Re Ti Re Ti Re Ti Re Ti Re Ti Re", "substrate_atoms": 75, "positions_from_the_learned_potential_A": [[-5.4, 1.04, 6.99], [-7.21, 2.08, 7.57], [-7.2, 0.01, 9.34], [-5.4, 1.04, 11.13], [-7.21, 2.08, 11.68], [-5.4, 1.04, 13.34], [-7.21, 2.08, 13.9], [-7.21, -0.0, 15.68], [-5.4, 1.04, 17.46], [-7.21, 2.08, 18.02], [-5.4, 1.04, 19.67], [-7.21, 2.09, 20.23], [-7.25, -0.02, 21.97], [-5.48, 0.96, 24.68], [-7.43, 2.24, 24.5], [-1.8, 1.04, 6.99], [-3.6, 2.08, 7.57], [-3.59, 0.01, 9.34], [-1.8, 1.04, 11.13], [-3.6, 2.08, 11.68], [-1.8, 1.04, 13.34], [-3.6, 2.08, 13.9], [-3.6, -0.0, 15.68], [-1.8, 1.04, 17.46], [-3.6, 2.08, 18.02], [-1.8, 1.04, 19.67], [-3.6, 2.06, 20.26], [-3.6, -0.06, 22.0], [-1.73, 0.96, 24.68], [-3.61, 2.37, 24.75], [-3.6, 4.16, 6.99], [-5.4, -1.04, 7.57], [-5.39, 3.13, 9.34], [-3.6, 4.16, 11.13], [-5.4, -1.04, 11.68], [-3.6, 4.16, 13.34], [-5.4, -1.04, 13.9], [-5.4, 3.12, 15.68], [-3.6, 4.16, 17.46], [-5.4, -1.04, 18.02], [-3.6, 4.15, 19.65], [-5.38, -1.03, 20.26], [-5.41, 3.18, 21.96], [-3.6, 4.13, 23.58], [-5.49, -1.33, 24.61], [-7.21, -2.08, 6.99], [-0.0, 2.08, 7.57], [-9.0, -3.11, 9.34], [-7.2, -2.08, 11.13], [-0.0, 2.08, 11.68], [-7.21, -2.08, 13.34], [-0.0, 2.08, 13.9], [0.0, 0.0, 15.68], [-7.21, -2.08, 17.46], [-0.0, 2.08, 18.02], [-7.21, -2.08, 19.65], [-9.0, -1.03, 20.23], [-8.96, 3.1, 21.96], [-7.22, -2.07, 23.54], [-8.79, -0.88, 24.5], [-0.0, 4.16, 6.99], [-1.8, 5.2, 7.57], [-1.79, 3.13, 9.34], [-9.0, 1.04, 11.13], [-1.8, 5.2, 11.68], [-0.0, 4.16, 13.34], [-1.8, 5.2, 13.9], [-1.8, 3.12, 15.68], [-0.0, 4.16, 17.46], [-1.8, 5.2, 18.02], [-9.01, 1.04, 19.65], [-1.83, 5.21, 20.27], [-1.8, 3.18, 21.96], [-9.0, 1.05, 23.54], [-1.72, 4.92, 24.61], [-1.36, 5.54, 37.81], [-3.62, 3.98, 37.75], [-3.61, -0.7, 35.67], [-1.36, 3.98, 35.73], [-1.36, 5.54, 33.55], [-3.61, 3.98, 33.54], [-3.61, -0.69, 31.41], [-1.36, 3.99, 31.41], [-1.37, 5.55, 29.24], [-3.61, 4.02, 29.3], [-3.6, -0.75, 27.15], [-1.35, 3.85, 27.16], [-5.86, 2.42, 37.81], [-8.12, 0.86, 37.75], [-8.12, 2.42, 35.67], [-5.86, 0.86, 35.73], [-5.86, 2.42, 33.55], [-8.11, 0.86, 33.54], [-8.12, 2.43, 31.41], [-5.87, 0.86, 31.4], [-5.87, 2.43, 29.29], [-8.09, 0.87, 29.22], [-8.21, 2.43, 27.24], [-5.76, 1.01, 26.52], [-1.36, 2.42, 37.81], [-3.62, 0.86, 37.75], [-3.61, 2.42, 35.67], [-1.36, 0.86, 35.73], [-1.36, 2.42, 33.55], [-3.61, 0.86, 33.54], [-3.61, 2.42, 31.42], [-1.35, 0.86, 31.39], [-1.34, 2.43, 29.28], [-3.61, 0.83, 29.22], [-3.61, 2.47, 27.41], [-1.45, 1.01, 26.52], [-5.86, -0.7, 37.81], [-8.12, -2.26, 37.75], [-8.12, -0.7, 35.67], [-5.86, 3.98, 35.73], [-5.86, -0.7, 33.55], [-8.11, -2.26, 33.54], [-8.11, -0.7, 31.4], [-5.86, 3.99, 31.41], [-5.85, -0.69, 29.24], [-8.13, -2.25, 29.22], [-8.0, -0.69, 27.24], [-5.86, 3.85, 27.16]], "relaxed_positions_A": [[-5.4, 1.04, 6.99], [-7.21, 2.08, 7.57], [-7.2, 0.01, 9.34], [-5.4, 1.04, 11.13], [-7.21, 2.08, 11.68], [-5.4, 1.04, 13.34], [-7.21, 2.08, 13.9], [-7.21, 0.0, 15.68], [-5.4, 1.04, 17.46], [-7.21, 2.08, 18.02], [-5.4, 1.05, 19.68], [-7.2, 2.1, 20.21], [-7.23, 0.04, 22.01], [-5.49, 0.98, 24.49], [-7.52, 2.38, 24.5], [-1.8, 1.04, 6.99], [-3.6, 2.08, 7.57], [-3.59, 0.01, 9.34], [-1.8, 1.04, 11.13], [-3.6, 2.08, 11.68], [-1.8, 1.04, 13.34], [-3.6, 2.08, 13.9], [-3.6, 0.0, 15.68], [-1.8, 1.04, 17.46], [-3.6, 2.08, 18.02], [-1.82, 1.04, 19.68], [-3.61, 2.08, 20.25], [-3.64, -0.02, 22.14], [-1.6, 0.89, 24.63], [-3.61, 2.52, 24.78], [-3.6, 4.16, 6.99], [-5.4, -1.04, 7.57], [-5.39, 3.13, 9.34], [-3.6, 4.16, 11.13], [-5.4, -1.04, 11.68], [-3.6, 4.16, 13.34], [-5.4, -1.04, 13.9], [-5.4, 3.12, 15.68], [-3.6, 4.16, 17.46], [-5.4, -1.04, 18.02], [-3.61, 4.18, 19.69], [-5.39, -1.02, 20.26], [-5.43, 3.19, 21.99], [-3.6, 4.16, 23.52], [-5.58, -1.33, 24.65], [-7.21, -2.08, 6.99], [-0.0, 2.08, 7.57], [-9.0, -3.11, 9.34], [-7.2, -2.08, 11.13], [0.0, 2.08, 11.68], [-7.21, -2.08, 13.34], [0.0, 2.08, 13.9], [0.0, 0.0, 15.68], [-7.21, -2.08, 17.46], [0.0, 2.08, 18.02], [-7.21, -2.06, 19.68], [-9.02, -1.02, 20.21], [-9.01, 3.16, 21.99], [-7.25, -2.01, 23.49], [-8.8, -0.75, 24.52], [-0.0, 4.16, 6.99], [-1.8, 5.2, 7.57], [-1.79, 3.13, 9.34], [-9.0, 1.04, 11.13], [-1.8, 5.2, 11.68], [0.0, 4.16, 13.34], [-1.8, 5.2, 13.9], [-1.8, 3.12, 15.68], [0.0, 4.16, 17.46], [-1.8, 5.2, 18.02], [-9.0, 1.06, 19.68], [-1.82, 5.22, 20.25], [-1.8, 3.21, 21.94], [-9.01, 1.1, 23.46], [-1.7, 4.88, 24.59], [-1.33, 5.36, 37.83], [-3.59, 3.8, 37.77], [-3.58, -0.88, 35.69], [-1.33, 3.8, 35.75], [-1.33, 5.36, 33.57], [-3.58, 3.8, 33.56], [-3.58, -0.87, 31.44], [-1.32, 3.8, 31.43], [-1.34, 5.36, 29.29], [-3.58, 3.83, 29.29], [-3.54, -0.97, 27.18], [-1.32, 3.73, 27.15], [-5.83, 2.24, 37.83], [-8.09, 0.68, 37.77], [-8.08, 2.24, 35.69], [-5.83, 0.68, 35.75], [-5.83, 2.24, 33.57], [-8.08, 0.68, 33.56], [-8.07, 2.24, 31.43], [-5.83, 0.67, 31.42], [-5.83, 2.21, 29.29], [-8.08, 0.67, 29.27], [-8.24, 2.2, 27.26], [-5.72, 1.11, 26.34], [-1.33, 2.24, 37.83], [-3.59, 0.68, 37.77], [-3.58, 2.24, 35.69], [-1.33, 0.68, 35.75], [-1.33, 2.24, 33.57], [-3.58, 0.68, 33.56], [-3.58, 2.23, 31.44], [-1.32, 0.68, 31.43], [-1.29, 2.23, 29.32], [-3.55, 0.65, 29.27], [-3.45, 2.24, 27.4], [-1.39, 0.83, 26.48], [-5.83, -0.88, 37.83], [-8.09, -2.44, 37.77], [-8.08, -0.88, 35.69], [-5.83, 3.8, 35.75], [-5.83, -0.88, 33.57], [-8.08, -2.44, 33.56], [-8.07, -0.88, 31.44], [-5.83, 3.8, 31.41], [-5.82, -0.88, 29.25], [-8.07, -2.45, 29.25], [-8.04, -0.91, 27.27], [-5.8, 3.5, 27.1]], "largest_force_eV_per_A": 0.051}, "run_times": ["structure search with the learned potential PET-MAD and D3 (123 atoms): 142 s on 16 vCPUs (Intel Xeon).", "r²SCAN+rVV10 potentials and edges of a bulk crystal in our DFT code (5 atoms): 6 s on 16 vCPUs (AMD EPYC).", "HSE06 band edges of a bulk crystal in our DFT code (5 atoms): 9 s on 16 vCPUs (Intel Xeon).", "r²SCAN+rVV10 relaxation of a slab in our DFT code, 3 runs (48 to 123 atoms): 34 to 514 s each on 16 vCPUs (AMD EPYC).", "r²SCAN+rVV10 single point of a slab in our DFT code, 3 runs (48 to 123 atoms): 56 to 317 s each on 16 vCPUs (AMD EPYC)."]}